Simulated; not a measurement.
{"formula": "Rh4ZnAl3", "space_group": "I4/mmm", "property": "Bader charges", "method": {"name": "r²SCAN, with Bader's analysis of the density", "program": "our DFT code", "known_error": "In our tests on over 100 crystals, our DFT code's and VASP's mean charges of an element differed by 0.01 e in the median, and by about 0.3 e at most, in perchlorates, where our DFT code's match a calculation with all the electrons."}, "notes": ["Sites are numbered by element in the order of the structure's list, and are given only where an element's atoms differ by 0.05 e or more.", "A Bader charge is not an oxidation state: in a salt it's usually smaller, and in an alloy it also counts how the atoms share the space.", "Our own script averages the atoms' charges, and gives any maximum of the density on a bond between two like atoms of a non-metal or metalloid to those atoms.", "Electrons between the atoms, as in an electride, count as an atom's unless the density has a maximum there."], "values": {"mean_charges_e": {"Rh": -1.67, "Zn": 0.46, "Al": 2.07}, "charges_of_unlike_sites_e": {"Al1": 2.01, "Al2": 2.1}, "mean_basin_volumes_Å3": {"Rh": 20.0, "Zn": 10.2, "Al": 5.1}}, "structure": {"cell": {"a": 4.209, "c": 11.913}, "sites": [["Rh", "8g", 0, 0.5, 0.1264], ["Zn", "2a", 0, 0, 0], ["Al", "2b", 0, 0, 0.5], ["Al", "4e", 0, 0, 0.2484]], "relaxed_in": "r²SCAN", "starting_structure": "a guess, made by putting other elements into another crystal's structure, and relaxing or resizing it with learned potentials"}, "ground_state": {"method": "r²SCAN", "program": "our DFT code", "energy_above_hull_meV_per_atom": 0, "magnetic_order": "none"}, "run_times": {"this_property": ["Our DFT code, r²SCAN single point with Bader charges (8 atoms, 864 k-points): 22 s on 4 vCPUs (AMD EPYC)."]}}